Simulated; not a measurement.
{"series": "Wet etching of SiF₃–OSi(OH)₃ by F⁻", "what_changes": "the number of explicit waters", "about": "These values are gathered from the members' own records, and the series may have further members that aren't given here. A pair of members is compared in the methods that have both. The methods disagree on it if two put it in opposite orders, each by more than any stated margin, and it's otherwise too close to tell if one is within that margin. Signs are counted likewise. A percentage is null where the mean size is within the margin. Agreement between methods doesn't show that they're right.", "quantities": [{"quantity": "the free-energy barrier at 25 °C, in kJ/mol, as the largest rise from the separate reactants, their complex or an intermediate", "methods_and_checks": ["Each cluster is a free molecule, whose name gives the bond that breaks after a dash, or as atoms 1 and 2 of its SMILES, and one step's rate isn't a film's etch rate. The functionals' values are def2-TZVPD single points by PySCF 2.15.1, in SMD water unless another continuum is named, on B3LYP-D4's structures, which a learned potential proposed, and with B3LYP-D4's vibrations. Any CCSD(T) is Psi4 1.11's DLPNO, with MP2's correction to the basis limit and ωB97M-V's solvation. The separate reactants are the cluster alone, and the etchant with its waters, each at 1 mol/L but for water, which is pure. Every method's barrier is along the path whose top is the lowest found by ωB97M-V, though it may start from a minimum beside that path, and every method's highest free energy is on that same path, which needn't be the lowest by the other methods. These calculations missed their check against measurements. ωB97M-V's barriers are 13 kJ/mol (17%) off on average for molecules in water, and order 49 of 53 clearly different pairs rightly, but its differences are about as far off as the measured ones are large. Against films' etch rates it's 27 kJ/mol (30%) off for Si, Ge and their compounds, and 44 (54%) too low for metals' oxides. It orders only 24 of 35 clear pairs of films rightly, and wrongly makes nitride faster than silica in dilute HF, and Ge slower than Si in H₂O₂.", {"for": ["no further water molecules", "1 further water molecule"], "about": "The continuum alone hydrates a small ion too weakly, so with few waters the separate reactants lie too high, by tens of kJ/mol where there are none, and the levels above them are too low. The barrier can still be much higher, with so little water to carry a proton or hydrate the group that leaves."}], "members": [{"member": "no further water molecules", "note": "Associative. Its record lists a doubt.", "ωB97M-V": 143.0, "PBE0-D3(BJ)": 142.7, "r²SCAN-D4": 141.1, "LC-ωPBE-D3(BJ)": 148.6, "CCSD(T)": 137.2, "ωB97M-V in C-PCM": 165.8}, {"member": "1 further water molecule", "note": "Associative.", "ωB97M-V": 70.4, "PBE0-D3(BJ)": 71.7, "r²SCAN-D4": 64.3, "LC-ωPBE-D3(BJ)": 68.8, "CCSD(T)": 81.0, "ωB97M-V in C-PCM": 70.4}, {"member": "2 further water molecules", "note": "Associative.", "ωB97M-V": 46.2, "PBE0-D3(BJ)": 48.8, "r²SCAN-D4": 38.4, "LC-ωPBE-D3(BJ)": 43.1, "CCSD(T)": 59.6, "ωB97M-V in C-PCM": 48.7}, {"member": "3 further water molecules", "note": "Associative.", "ωB97M-V": 42.2, "PBE0-D3(BJ)": 42.9, "r²SCAN-D4": 31.6, "LC-ωPBE-D3(BJ)": 37.9, "CCSD(T)": 57.0, "ωB97M-V in C-PCM": 49.3}, {"member": "4 further water molecules", "note": "Associative.", "ωB97M-V": 40.0, "PBE0-D3(BJ)": 44.4, "r²SCAN-D4": 35.5, "LC-ωPBE-D3(BJ)": 37.1, "ωB97M-V in C-PCM": 46.6}, {"member": "6 further water molecules", "note": "Associative.", "ωB97M-V": 26.8, "PBE0-D3(BJ)": 33.0, "r²SCAN-D4": 28.1, "LC-ωPBE-D3(BJ)": 30.7, "ωB97M-V in C-PCM": 29.1}], "agreement": {"margin": 4.0, "all methods": {"on_each_member's_sign": {"agree": 6, "disagree": 0}, "on_each_pair's_order": {"agree": 11, "disagree": 0, "too_close_to_tell": 4}}, "PBE0-D3(BJ) against ωB97M-V": {"on_each_member's_sign": {"agree": 6, "disagree": 0}, "on_each_pair's_order": {"agree": 13, "disagree": 0, "too_close_to_tell": 2}, "mean_difference": 2.48, "mean_absolute_difference_as_percent_of_the_mean_size": 4.2, "mean_absolute_difference_in_changes_between_members_as_percent_of_their_mean_size": 6.6}, "r²SCAN-D4 against ωB97M-V": {"on_each_member's_sign": {"agree": 6, "disagree": 0}, "on_each_pair's_order": {"agree": 11, "disagree": 0, "too_close_to_tell": 4}, "mean_difference": -4.93, "mean_absolute_difference_as_percent_of_the_mean_size": 8.7, "mean_absolute_difference_in_changes_between_members_as_percent_of_their_mean_size": 11.7}, "LC-ωPBE-D3(BJ) against ωB97M-V": {"on_each_member's_sign": {"agree": 6, "disagree": 0}, "on_each_pair's_order": {"agree": 13, "disagree": 0, "too_close_to_tell": 2}, "mean_difference": -0.4, "mean_absolute_difference_as_percent_of_the_mean_size": 5.8, "mean_absolute_difference_in_changes_between_members_as_percent_of_their_mean_size": 10.6}, "ωB97M-V in C-PCM against ωB97M-V": {"on_each_member's_sign": {"agree": 6, "disagree": 0}, "on_each_pair's_order": {"agree": 12, "disagree": 0, "too_close_to_tell": 3}, "mean_difference": 6.88, "mean_absolute_difference_as_percent_of_the_mean_size": 11.2, "mean_absolute_difference_in_changes_between_members_as_percent_of_their_mean_size": 19.6}, "CCSD(T) against ωB97M-V": {"on_each_member's_sign": {"agree": 4, "disagree": 0}, "on_each_pair's_order": {"agree": 5, "disagree": 0, "too_close_to_tell": 1}, "mean_difference": 8.25, "mean_absolute_difference_as_percent_of_the_mean_size": 14.8, "mean_absolute_difference_in_changes_between_members_as_percent_of_their_mean_size": 19.8}}}, {"quantity": "the path's highest free energy above the separate reactants at 25 °C, in kJ/mol", "methods_and_checks": ["Each cluster is a free molecule, whose name gives the bond that breaks after a dash, or as atoms 1 and 2 of its SMILES, and one step's rate isn't a film's etch rate. The functionals' values are def2-TZVPD single points by PySCF 2.15.1, in SMD water unless another continuum is named, on B3LYP-D4's structures, which a learned potential proposed, and with B3LYP-D4's vibrations. Any CCSD(T) is Psi4 1.11's DLPNO, with MP2's correction to the basis limit and ωB97M-V's solvation. The separate reactants are the cluster alone, and the etchant with its waters, each at 1 mol/L but for water, which is pure. Every method's barrier is along the path whose top is the lowest found by ωB97M-V, though it may start from a minimum beside that path, and every method's highest free energy is on that same path, which needn't be the lowest by the other methods. These calculations missed their check against measurements. ωB97M-V's barriers are 13 kJ/mol (17%) off on average for molecules in water, and order 49 of 53 clearly different pairs rightly, but its differences are about as far off as the measured ones are large. Against films' etch rates it's 27 kJ/mol (30%) off for Si, Ge and their compounds, and 44 (54%) too low for metals' oxides. It orders only 24 of 35 clear pairs of films rightly, and wrongly makes nitride faster than silica in dilute HF, and Ge slower than Si in H₂O₂.", {"for": ["no further water molecules", "1 further water molecule"], "about": "The continuum alone hydrates a small ion too weakly, so with few waters the separate reactants lie too high, by tens of kJ/mol where there are none, and the levels above them are too low. The barrier can still be much higher, with so little water to carry a proton or hydrate the group that leaves."}], "members": [{"member": "no further water molecules", "ωB97M-V": 29.1, "PBE0-D3(BJ)": 32.3, "r²SCAN-D4": 21.5, "LC-ωPBE-D3(BJ)": 41.1, "CCSD(T)": 22.9, "ωB97M-V in C-PCM": 53.6}, {"member": "1 further water molecule", "ωB97M-V": -6.4, "PBE0-D3(BJ)": 0.5, "r²SCAN-D4": -14.5, "LC-ωPBE-D3(BJ)": -0.6, "CCSD(T)": 5.4, "ωB97M-V in C-PCM": -6.9}, {"member": "2 further water molecules", "ωB97M-V": 3.2, "PBE0-D3(BJ)": 1.7, "r²SCAN-D4": -6.6, "LC-ωPBE-D3(BJ)": 8.8, "CCSD(T)": 9.6, "ωB97M-V in C-PCM": -0.4}, {"member": "3 further water molecules", "ωB97M-V": 9.0, "PBE0-D3(BJ)": 4.9, "r²SCAN-D4": -1.7, "LC-ωPBE-D3(BJ)": 11.7, "CCSD(T)": 20.3, "ωB97M-V in C-PCM": 6.2}, {"member": "4 further water molecules", "ωB97M-V": 21.0, "PBE0-D3(BJ)": 21.2, "r²SCAN-D4": 10.1, "LC-ωPBE-D3(BJ)": 28.6, "ωB97M-V in C-PCM": 13.7}, {"member": "6 further water molecules", "ωB97M-V": 16.7, "PBE0-D3(BJ)": 16.4, "r²SCAN-D4": 5.7, "LC-ωPBE-D3(BJ)": 24.0, "ωB97M-V in C-PCM": 13.4}], "agreement": {"margin": 4.0, "all methods": {"on_each_member's_sign": {"agree": 3, "disagree": 2, "too_close_to_tell": 1}, "on_each_pair's_order": {"agree": 11, "disagree": 0, "too_close_to_tell": 4}}, "PBE0-D3(BJ) against ωB97M-V": {"on_each_member's_sign": {"agree": 4, "disagree": 0, "too_close_to_tell": 2}, "on_each_pair's_order": {"agree": 13, "disagree": 0, "too_close_to_tell": 2}, "mean_difference": 0.733, "mean_absolute_difference_as_percent_of_the_mean_size": 19.0, "mean_absolute_difference_in_changes_between_members_as_percent_of_their_mean_size": 29.2}, "r²SCAN-D4 against ωB97M-V": {"on_each_member's_sign": {"agree": 4, "disagree": 0, "too_close_to_tell": 2}, "on_each_pair's_order": {"agree": 15, "disagree": 0}, "mean_difference": -9.68, "mean_absolute_difference_as_percent_of_the_mean_size": 68.0, "mean_absolute_difference_in_changes_between_members_as_percent_of_their_mean_size": 11.0}, "LC-ωPBE-D3(BJ) against ωB97M-V": {"on_each_member's_sign": {"agree": 4, "disagree": 0, "too_close_to_tell": 2}, "on_each_pair's_order": {"agree": 14, "disagree": 0, "too_close_to_tell": 1}, "mean_difference": 6.83, "mean_absolute_difference_as_percent_of_the_mean_size": 48.0, "mean_absolute_difference_in_changes_between_members_as_percent_of_their_mean_size": 22.6}, "ωB97M-V in C-PCM against ωB97M-V": {"on_each_member's_sign": {"agree": 5, "disagree": 0, "too_close_to_tell": 1}, "on_each_pair's_order": {"agree": 14, "disagree": 0, "too_close_to_tell": 1}, "mean_difference": 1.17, "mean_absolute_difference_as_percent_of_the_mean_size": 49.2, "mean_absolute_difference_in_changes_between_members_as_percent_of_their_mean_size": 70.7}, "CCSD(T) against ωB97M-V": {"on_each_member's_sign": {"agree": 2, "disagree": 1, "too_close_to_tell": 1}, "on_each_pair's_order": {"agree": 5, "disagree": 0, "too_close_to_tell": 1}, "mean_difference": 5.82, "mean_absolute_difference_as_percent_of_the_mean_size": 74.8, "mean_absolute_difference_in_changes_between_members_as_percent_of_their_mean_size": 52.4}}}]}